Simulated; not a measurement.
{"property": "cleavage", "host": "SrO", "host_structure": "rock-salt", "plane": "(2 1 1)", "series": ["The cleavage of rock-salt SrO", "The cleavage of rock-salt crystals on (2 1 1)"], "definition": "The work of separation is the energy to part the crystal at a cut, per unit area, and so is the sum of the two new faces' energies. The rigid one moves the two sides apart with no atom relaxed, and the traction is its slope with the opening. The cut is the one with the lowest relaxed work that was found in the plane's own cell, and the lowest work also counts any wider cell that was searched. Griffith's toughness is the stress intensity at which a sharp mode-I crack on this plane releases the lowest work, by anisotropic elasticity in plane strain. It is given as a range over the directions of the crack's front. It leaves out lattice trapping and plastic flow, so a ductile metal's real toughness is far higher. The z axis is the plane's normal, so a slab's upper face is (2 1 1).", "method": "r²SCAN in VASP 6.6.1 (a patched build), on 30 atoms that are 15.8 Å thick, in a cell of 3.65 × 8.94 Å, with about 12.5 Å of vacuum once they're apart. The learned potential PET-MAD ranked 2 cuts of the plane's own cell, and searched the lowest for other forms, in 36 relaxations from shakes and bursts of heat. It searched 3 doubled cells likewise, for reconstructions and stepped cuts, in 3080 more. r²SCAN then relaxed the starts that are listed, and every value and structure here is DFT's. No atom was added or removed, and a reconstruction of a longer period would be missed. Forms in which N or O pairs as in a molecule were left out, where there was any other. Proposed forms in which a layer peels off were left out, since in a metastable crystal they begin another phase. So were clean faces on which the search's heat or hard shakes had put an atom on another element's site, or sunk one metal below another, which takes diffusion. The slab's middle, with 6 of its atoms, was held as in the crystal. The rest was relaxed on 6 k-points, and the energy is on 16 k-points, with Gaussian smearing of 0.07 eV and, where its faces differ, a dipole correction. A relaxation had that only if the slab has a gap and its two vacuum levels differ by over 1 eV. The closed cell has the same points in the plane, and its cut was opened by lengthening its third vector. All values are from plane waves to 600 eV and the PAW datasets Sr_sv_GW and O_GW_new. Stresses were corrected for the basis's Pulay stress. Moments, parallel on each face, were tried on the atoms that lose bonds, in the rigid cut and in any low slab with a gap under 0.6 eV. A magnetic state is given if it's over 4 meV lower, so where moments are just setting in, a traction can be too high by a few per cent of the peak. PBEsol and r²SCAN+rVV10 repeated the key energies, and the traction at r²SCAN's peak, as single points on its structures, strained to their own lattices, but for r²SCAN+rVV10, which is on r²SCAN's. HSE06 repeated the relaxed work on the unstrained structures and 8 k-points, with r²SCAN's change to the finer mesh added. The other functionals had the starting moments of r²SCAN's magnetic states, and tried no others. Bader's charges are from critic2. Neighbours are listed out to 3.15 Å, or to 1.22 times the nearest one's distance if that is more, and gaps are those on the k-mesh. There is no spin–orbit coupling, zero-point motion or temperature.", "known_errors": "On the cases calculated so far, the main method missed its check against published measurements, most of them taken from abstracts or at second hand: Griffith's toughness was off by 31% (0.18 MPa√m) at the median of 37 measured planes of brittle crystals, and too low in 25, and the order was right in 92% of the pairs whose measurements differ by over 30%. The plane of lowest toughness was one that is seen to cleave most readily in 36 of 47 crystals. In a sample of planes, a finer k-mesh or a thicker slab moved the work by under 1%, but by 3% where a face reconstructs deeply. Single points in a second code, our DFT code, on the same structures gave most works within 2%, and all within about 4%. With dispersion a slab still attracts its images: twice the vacuum raised such functionals' works by up to 0.013 J/m², which is 3% of a layered crystal's. A harder search of the wider cells was then added wherever a wider form competes, except in metallic elements, but such a plane may have a still lower one. The traction is that of the cut of the lowest rigid work, and on the learned potential another cut's peak is over 10% lower in 4% of planes.", "doubts": ["Some of these results are doubtful; see the notes after them."], "rigid_work_of_separation_J_per_m2": {"r2SCAN": 5.06, "PBEsol": 4.83, "r2SCAN+rVV10": 5.33}, "relaxed_work_of_separation_J_per_m2": {"r2SCAN": 3.05, "PBEsol": 2.87, "r2SCAN+rVV10": 3.36, "HSE06": 2.88}, "relaxed_work_of_separation_in_a_wider_cell_J_per_m2": {"r2SCAN": 2.59, "PBEsol": 2.41, "r2SCAN+rVV10": 2.91, "HSE06": 2.4}, "agreement_on_the_lowest_work": "The methods span 0.51 J/m², or 20% of their mean size.", "peak_traction_GPa": {"r2SCAN": 23.1, "PBEsol": 22.3, "r2SCAN+rVV10": 23.9}, "agreement_on_the_traction": "The methods span 1.6 GPa, or 7% of their mean size.", "opening_at_the_peak_r2SCAN_ang": 0.87, "Griffith_toughness_r2SCAN_MPa_sqrt_m": [0.63, 0.64], "stiffness_along_the_normal_r2SCAN_GPa": 172, "cut": {"bonds_broken_in_the_cell": "8 Sr–O of 2.58 Å", "outermost_atoms": "1 Sr + 1 O on both faces", "gap_between_its_atomic_planes_ang": 1.05, "bonds_broken_per_nm2": 24.5, "rigid_work_per_broken_bond_r2SCAN_eV": 1.29}, "perfect_crystal_r2SCAN": {"space_group": "Fm-3m (225)", "conventional_cell_to_which_the_indices_refer": {"a_ang": 5.159}, "gap_eV": 3.8, "atoms": [{"element": "Sr", "neighbours_ang": "6 O at 2.580", "bader_charge_e": 1.52}, {"element": "O", "neighbours_ang": "6 Sr at 2.580", "bader_charge_e": -1.52}]}, "rigid_opening_r2SCAN": {"columns": ["opening_ang", "energy_J_per_m2", "traction_GPa", "gap_eV", "largest_moment_muB"], "rows": ["0 | 0.0 | 0.0 | 3.8 | –", "0.15 | 0.07 | 8.83 | 3.76 | –", "0.3 | 0.251 | 15.0 | 3.66 | –", "0.45 | 0.51 | 19.2 | 3.49 | –", "0.6 | 0.817 | 21.6 | 3.29 | –", "0.8 | 1.266 | 23.0 | 3.02 | –", "0.87 | 1.427 | 23.1 | 2.92 | –", "1.05 | 1.838 | 22.5 | 2.54 | –", "1.4 | 2.583 | 19.8 | 1.82 | –", "1.9 | 3.446 | 14.7 | 1.03 | –", "2.6 | 4.25 | 8.66 | 0.33 | –", "3.6 | 4.817 | 3.22 | 0.0 | 0.14", "apart | 5.059 | – | 0.14 | 0.38"]}, "starts_on_the_coarser_mesh_r2SCAN": [{"start": "the rigid cut", "work_J_per_m2": 3.38}, {"start": "the potential's lowest", "work_J_per_m2": 3.05, "ended": "as the one given"}, {"start": "a shake of the best", "work_J_per_m2": 3.05}, {"start": "the potential's lowest", "cells": 2, "cut": "another, which is stepped", "work_J_per_m2": 2.66}, {"start": "the potential's lowest", "cells": 2, "cut": "another, which is stepped", "work_J_per_m2": 2.63}, {"start": "the potential's lowest in a further search of rougher cuts", "cells": 2, "cut": "another, which is stepped", "work_J_per_m2": 2.59, "ended": "as the one given"}, {"start": "a shake of the best", "cells": 2, "cut": "another, which is stepped", "work_J_per_m2": 2.59}], "relaxed_slab_r2SCAN": {"slab_gap_eV": 1.13, "ionisation_energy_of_the_highest_filled_level_which_may_be_a_surface_state_eV": 2.16, "outermost_atoms_of_either_face": [{"element": "Sr", "depth_ang": 0.0, "moved_outwards_ang": 0.47, "moved_sideways_ang": 2.28, "neighbours_ang": "1 O at 2.247, 2 O at 2.346, 1 Sr at 2.977", "bader_charge_e": 1.44}, {"element": "O", "depth_ang": 0.67, "moved_outwards_ang": -0.21, "moved_sideways_ang": 0.04, "neighbours_ang": "1 Sr at 2.247, 2 Sr at 2.464, 1 Sr at 2.542", "bader_charge_e": -1.5}, {"element": "O", "depth_ang": 1.37, "moved_outwards_ang": 0.15, "moved_sideways_ang": 0.26, "neighbours_ang": "2 Sr at 2.346, 1 Sr at 2.650, 1 Sr at 2.717, 1 Sr at 2.729", "bader_charge_e": -1.49}, {"element": "Sr", "depth_ang": 1.51, "moved_outwards_ang": 0.01, "moved_sideways_ang": 0.1, "neighbours_ang": "2 O at 2.464, 1 O at 2.569, 2 O at 2.594", "bader_charge_e": 1.55}], "structure": {"cell_ang": [[3.648, 0.0, 0.0], [0.0, 8.936, 0.0], [0.0, 0.0, 27.2]], "atoms_ang": ["Sr 1.818 -0.697 5.783", "O -5.473 10.383 6.455", "Sr 3.649 -6.061 7.294", "O -3.653 7.704 7.158", "Sr 5.476 -8.791 8.638", "O -1.824 4.358 8.390", "Sr 7.296 -11.927 9.141", "O 0.002 1.534 9.486", "Sr 9.121 -14.792 10.507", "O 1.825 -1.487 10.441", "Sr 10.946 -17.887 11.585", "O 3.649 -4.436 11.541", "Sr 12.769 -20.851 12.569", "O 5.473 -7.447 12.569", "Sr 14.593 -23.830 13.622", "O 7.297 -10.426 13.622", "Sr 16.417 -26.809 14.675", "O 9.121 -13.405 14.675", "Sr 18.241 -29.773 15.660", "O 10.945 -16.415 15.704", "Sr 20.065 -32.868 16.737", "O 12.769 -19.365 16.803", "Sr 21.890 -35.734 18.103", "O 14.592 -22.385 17.759", "Sr 23.710 -38.869 18.606", "O 16.417 -25.210 18.854", "Sr 25.537 -41.599 19.950", "O 18.247 -28.555 20.087", "Sr 27.368 -46.963 21.461", "O 20.066 -31.235 20.789"]}}, "slab_in_the_wider_cell_r2SCAN": {"cell": "7.30 × 9.65 Å at 68°", "sort": "a stepped cut, which shares the atoms otherwise between the sides", "slab_gap_eV": 1.76, "ionisation_energy_of_the_highest_filled_level_which_may_be_a_surface_state_eV": 2.5, "outermost_atoms_of_either_face": [{"element": "Sr", "depth_ang": 0.0, "neighbours_ang": "2 O at 2.272, 1 O at 2.385", "bader_charge_e": 1.45}, {"element": "O", "depth_ang": 1.0, "neighbours_ang": "1 Sr at 2.272, 1 Sr at 2.402, 1 Sr at 2.454, 1 Sr at 2.565", "bader_charge_e": -1.51}, {"element": "O", "depth_ang": 1.02, "neighbours_ang": "1 Sr at 2.272, 1 Sr at 2.453, 2 Sr at 2.505", "bader_charge_e": -1.51}, {"element": "Sr", "depth_ang": 1.04, "neighbours_ang": "1 O at 2.229, 1 O at 2.337, 1 O at 2.362", "bader_charge_e": 1.45}, {"element": "O", "depth_ang": 1.64, "neighbours_ang": "1 Sr at 2.337, 1 Sr at 2.385, 1 Sr at 2.519, 1 Sr at 2.668, 1 Sr at 2.896", "bader_charge_e": -1.5}], "structure": {"cell_ang": [[7.296, 0.0, 0.0], [3.648, 8.936, 0.0], [0.0, 0.0, 29.4]], "atoms_ang": ["Sr 1.826 -2.521 6.443", "Sr 32.702 -47.954 21.869", "O 21.705 -34.416 21.883", "O 25.727 -34.444 21.903", "Sr 3.780 -5.664 7.482", "Sr 34.656 -51.097 22.907", "O -3.464 7.607 7.467", "O -0.190 7.635 7.447", "Sr 5.503 -8.856 8.582", "Sr 9.091 -9.070 8.297", "O -1.621 4.696 8.084", "O 1.653 4.473 8.584", "O -0.048 1.646 9.186", "O 3.710 1.390 9.569", "Sr 7.298 -11.822 9.455", "Sr 10.870 -12.013 9.244", "O 1.799 -1.443 10.517", "O 5.519 -1.466 10.410", "Sr 9.167 -14.884 10.486", "Sr 12.720 -14.917 10.385", "O 3.634 -4.462 11.535", "O 7.307 -4.470 11.477", "Sr 10.969 -17.869 11.569", "Sr 14.577 -17.903 11.538", "O 5.456 -7.459 12.584", "O 9.140 -7.432 12.552", "Sr 12.773 -20.866 12.551", "Sr 16.407 -20.866 12.547", "O 7.296 -10.426 13.622", "O 10.945 -10.426 13.622", "Sr 14.593 -23.830 13.622", "Sr 18.241 -23.830 13.622", "O 9.121 -13.404 14.675", "O 12.769 -13.404 14.675", "Sr 16.417 -26.809 14.675", "Sr 20.065 -26.809 14.675", "O 10.945 -16.383 15.728", "O 14.593 -16.383 15.728", "Sr 18.241 -29.787 15.728", "Sr 21.889 -29.787 15.728", "O 12.785 -19.350 16.766", "O 16.398 -19.377 16.798", "Sr 20.075 -32.751 16.803", "Sr 23.709 -32.751 16.799", "O 14.607 -22.347 17.816", "O 18.231 -22.339 17.874", "Sr 21.905 -35.714 17.812", "Sr 25.513 -35.749 17.781", "O 16.442 -25.366 18.834", "O 20.018 -25.342 18.940", "Sr 23.762 -38.701 18.965", "Sr 27.315 -38.733 18.864", "O 18.289 -28.455 20.164", "O 21.827 -28.198 19.781", "Sr 25.612 -41.605 20.107", "Sr 29.184 -41.796 19.896", "Sr 27.391 -44.547 21.053", "Sr 30.980 -44.761 20.768", "O 19.862 -31.505 21.266", "O 23.884 -31.282 20.767"]}}, "notes_on_the_results": {"doubts": ["The narrow slab's relaxation reaches its held middle, whose bonds changed by up to 2.5% and whose forces reach 0.5 eV/Å. So a thicker slab may give a lower work."]}, "run_times": ["r²SCAN relaxation of the crystal, in VASP (2 atoms): 102 s on 16 vCPUs (Intel Xeon).", "a search of cuts and their faces on the learned potential PET-MAD (30 atoms): 114 s on 16 vCPUs (AMD EPYC).", "r²SCAN relaxation of a slab, in VASP, 2 runs (30 atoms): 1,434 to 1,628 s each on 16 vCPUs (AMD EPYC).", "r²SCAN relaxation of a slab, from a shake, in VASP (30 atoms): 2,093 s on 16 vCPUs (AMD EPYC).", "r²SCAN single point of the closed cell, in VASP, 2 runs (30 atoms): 265 to 285 s each on 16 vCPUs (Intel Xeon).", "r²SCAN single point of a slab, in VASP, 3 runs (30 atoms): 515 to 2,675 s each on 16 vCPUs (AMD EPYC, Intel Xeon).", "r²SCAN single point of a partly opened cut, in VASP, 11 runs (30 atoms): 363 to 2,115 s each on 16 vCPUs (AMD EPYC, Intel Xeon).", "PBEsol relaxation of the crystal, in VASP (2 atoms): 21 s on 16 vCPUs (AMD EPYC).", "PBEsol single point of the closed cell, in VASP (30 atoms): 326 s on 16 vCPUs (AMD EPYC).", "PBEsol single point of a slab, in VASP, 2 runs (30 atoms): 849 to 1,147 s each on 16 vCPUs (AMD EPYC).", "PBEsol single point of a partly opened cut, in VASP (30 atoms): 1,316 s on 16 vCPUs (Intel Xeon).", "r²SCAN+rVV10 single point of the closed cell, in VASP (30 atoms): 470 s on 16 vCPUs (AMD EPYC).", "r²SCAN+rVV10 single point of a slab, in VASP, 2 runs (30 atoms): 1,137 to 2,283 s each on 16 vCPUs (AMD EPYC).", "r²SCAN+rVV10 single point of a partly opened cut, in VASP (30 atoms): 493 s on 16 vCPUs (AMD EPYC).", "HSE06 single point of the closed cell, in VASP (30 atoms): 3,455 s on 32 vCPUs (AMD EPYC).", "HSE06 single point of a slab, in VASP, 3 runs (30 to 60 atoms): 3,168 to 14,909 s each on 32 vCPUs (AMD EPYC, Intel Xeon).", "a search of faces in a wider cell on the learned potential PET-MAD, 6 runs (60 atoms): 900 to 3,899 s each on 16 vCPUs (AMD EPYC, Intel Xeon).", "r²SCAN relaxation of a slab, in VASP, 8 runs (60 atoms): 607 to 6,677 s each on 32 vCPUs (AMD EPYC, Intel Xeon).", "r²SCAN relaxation of a slab, from a shake, in VASP (60 atoms): 6,137 s on 32 vCPUs (Intel Xeon).", "r²SCAN single point of a slab, in VASP, 4 runs (60 atoms): 863 to 3,329 s each on 32 vCPUs (AMD EPYC, Intel Xeon).", "PBEsol single point of a slab, in VASP, 2 runs (60 atoms): 1,764 to 2,959 s each on 32 vCPUs (AMD EPYC, Intel Xeon).", "r²SCAN+rVV10 single point of a slab, in VASP, 2 runs (60 atoms): 1,743 to 1,881 s each on 32 vCPUs (AMD EPYC, Intel Xeon).", "r²SCAN phonons and stiffness of the unstrained crystal, in VASP (32 atoms): 360 s on 32 vCPUs (AMD EPYC)."]}